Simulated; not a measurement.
{"series": "Single impacts of Ar at 25 eV on β-Si₃N₄(0001) with 6.0 NH₂ and 6.0 NH per nm², after 4.0 exchanges per nm² of NH₂ for F, along the normal", "what_changes": "the aim", "about": "These values are gathered from the members' own records, and the series may have further members that aren't given here. A pair of members is compared in the methods that have both. The methods disagree on it if two put it in opposite orders, each by more than any stated margin, and it's otherwise too close to tell if one is within that margin. Signs are counted likewise. A percentage is null where the mean size is within the margin. Agreement between methods doesn't show that they're right.", "quantities": [{"quantity": "the share of its energy that the projectile takes away, in %", "methods_and_checks": ["Each value is from one trajectory of a neutral atom into a slab at rest, by Born–Oppenheimer dynamics in VASP in the functional that is named. It hasn't been checked against measurements. The periodic cells are small, which can change what leaves and the damage. Such cells were tested against much larger ones with Ar, on a learned potential. Where either cell lost an atom off its top, both lost as many in about 70%. The counts of broken bonds differed by 28% of their mean. Bonds are judged by distance."], "members": [{"member": "a point 0.1 Å from the highest Si atom", "note": "In r²SCAN: The Ar is reflected, and keeps 4.14 eV (16.6% of its energy). Nothing else leaves within 277 fs. No bond is left broken or new. Its own record lists a doubt.", "r²SCAN": 16.6}, {"member": "point 1 of an evenly scattered sequence", "note": "In r²SCAN: The Ar is reflected, and keeps 2.69 eV (10.8% of its energy). Nothing else leaves within 299 fs. No bond is left broken or new.", "r²SCAN": 10.8}]}, {"quantity": "the projectile's greatest depth beneath the host's highest atom, in Å", "methods_and_checks": ["Each value is from one trajectory of a neutral atom into a slab at rest, by Born–Oppenheimer dynamics in VASP in the functional that is named. It hasn't been checked against measurements."], "members": [{"member": "a point 0.1 Å from the highest Si atom", "note": "Its own record lists a doubt.", "r²SCAN": 0.14}, {"member": "point 1 of an evenly scattered sequence", "r²SCAN": 0.52}]}, {"quantity": "the greatest kinetic energy of any of the slab's atoms, in eV", "methods_and_checks": ["Each value is from one trajectory of a neutral atom into a slab at rest, by Born–Oppenheimer dynamics in VASP in the functional that is named. It hasn't been checked against measurements."], "members": [{"member": "a point 0.1 Å from the highest Si atom", "note": "Its own record lists a doubt.", "r²SCAN": 5.7}, {"member": "point 1 of an evenly scattered sequence", "r²SCAN": 4.27}]}, {"quantity": "the potential energy at the step with the greatest force on the projectile, in eV", "methods_and_checks": ["Single points in VASP on structures from one r²SCAN trajectory for each member, counted from the slab at rest and the projectile far away. All the methods share those structures, and what an impact leaves is partly chance, so their agreement doesn't make a jump between members a trend. No such energy has been checked against a measurement."], "members": [{"member": "a point 0.1 Å from the highest Si atom", "note": "Its own record lists a doubt.", "r²SCAN": 14.95, "r²SCAN+rVV10": 14.71, "PBEsol": 13.92, "RPBE": 15.68}, {"member": "point 1 of an evenly scattered sequence", "r²SCAN": 11.42, "r²SCAN+rVV10": 11.23, "PBEsol": 10.82, "RPBE": 12.11}], "agreement": {"margin": 0.2, "all methods": {"on_each_member's_sign": {"agree": 2, "disagree": 0}, "on_each_pair's_order": {"agree": 1, "disagree": 0}}, "r²SCAN+rVV10 against r²SCAN": {"on_each_member's_sign": {"agree": 2, "disagree": 0}, "on_each_pair's_order": {"agree": 1, "disagree": 0}, "mean_difference": -0.215, "mean_absolute_difference_as_percent_of_the_mean_size": 1.6, "mean_absolute_difference_in_changes_between_members_as_percent_of_their_mean_size": 1.4}, "PBEsol against r²SCAN": {"on_each_member's_sign": {"agree": 2, "disagree": 0}, "on_each_pair's_order": {"agree": 1, "disagree": 0}, "mean_difference": -0.815, "mean_absolute_difference_as_percent_of_the_mean_size": 6.2, "mean_absolute_difference_in_changes_between_members_as_percent_of_their_mean_size": 12.2}, "RPBE against r²SCAN": {"on_each_member's_sign": {"agree": 2, "disagree": 0}, "on_each_pair's_order": {"agree": 1, "disagree": 0}, "mean_difference": 0.71, "mean_absolute_difference_as_percent_of_the_mean_size": 5.4, "mean_absolute_difference_in_changes_between_members_as_percent_of_their_mean_size": 1.1}}}]}